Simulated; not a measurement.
{"series": "Pairs of Al on a site of C with a defect on a site of C in diamond, at the charge 0", "what_changes": "the partner", "about": "These values are gathered from the members' own records, and the series may have further members that aren't given here. A pair of members is compared in the methods that have both. The methods disagree on it if two put it in opposite orders, each by more than any stated margin, and it's otherwise too close to tell if one is within that margin. Signs are counted likewise. A percentage is null where the mean size is within the margin. Agreement between methods doesn't show that they're right.", "quantities": [{"quantity": "the relaxation volume, in Å³", "methods_and_checks": ["Plane-wave PAW DFT, from supercells' stresses, with each method on its own lattice. Against measurements, and as a share of their mean size, HSE06 missed the volumes of 12 dopants in Si, Ge, GaAs and diamond by 20% on average, the pressure shifts of 16 levels in Si, Ge, GaAs and InP by 19%, and the traceless dipoles of 6 defects in Si and diamond by 26%, with every clear sign right. Most of those levels' shifts are largely the band's own. No other host was checked, and so no oxide or nitride."], "members": [{"member": "Al on a site of C", "HSE06": 16.2, "DD-r²SCAN": 16.2, "r²SCAN": 16.6}, {"member": "As on a site of C", "note": "In the search this pair lay above its separated parts at every Fermi level, so it isn't bound, and would last only while they can't move.", "HSE06": 20.0, "DD-r²SCAN": 20.1, "r²SCAN": 20.5}, {"member": "B on a site of C", "HSE06": 10.6, "DD-r²SCAN": 10.7, "r²SCAN": 11.0}, {"member": "Be on a site of C", "HSE06": 9.4, "DD-r²SCAN": 9.5, "r²SCAN": 9.7}, {"member": "Ge on a site of C", "note": "In the search this pair lay above its separated parts at every Fermi level, so it isn't bound, and would last only while they can't move.", "HSE06": 19.1, "DD-r²SCAN": 19.2, "r²SCAN": 19.6}, {"member": "Mg on a site of C", "HSE06": 16.2, "DD-r²SCAN": 16.3, "r²SCAN": 16.7}, {"member": "N on a site of C", "HSE06": 9.2, "DD-r²SCAN": 9.3, "r²SCAN": 9.5}, {"member": "O on a site of C", "HSE06": 11.6, "DD-r²SCAN": 11.6, "r²SCAN": 11.9}, {"member": "S on a site of C", "HSE06": 17.9, "DD-r²SCAN": 18.1, "r²SCAN": 18.4}, {"member": "Si on a site of C", "note": "In the search this pair lay above its separated parts at every Fermi level, so it isn't bound, and would last only while they can't move.", "HSE06": 17.6, "DD-r²SCAN": 17.6, "r²SCAN": 18.0}, {"member": "Sn on a site of C", "HSE06": 23.7, "DD-r²SCAN": 23.8, "r²SCAN": 24.3}, {"member": "a vacancy of C", "HSE06": 4.8, "DD-r²SCAN": 4.9, "r²SCAN": 4.7}], "agreement": {"margin": 0.7, "all methods": {"on_each_member's_sign": {"agree": 12, "disagree": 0}, "on_each_pair's_order": {"agree": 63, "disagree": 0, "too_close_to_tell": 3}}, "DD-r²SCAN against HSE06": {"on_each_member's_sign": {"agree": 12, "disagree": 0}, "on_each_pair's_order": {"agree": 63, "disagree": 0, "too_close_to_tell": 3}, "mean_difference": 0.0833, "mean_absolute_difference_as_percent_of_the_mean_size": 0.6, "mean_absolute_difference_in_changes_between_members_as_percent_of_their_mean_size": 0.9}, "r²SCAN against HSE06": {"on_each_member's_sign": {"agree": 12, "disagree": 0}, "on_each_pair's_order": {"agree": 63, "disagree": 0, "too_close_to_tell": 3}, "mean_difference": 0.383, "mean_absolute_difference_as_percent_of_the_mean_size": 2.7, "mean_absolute_difference_in_changes_between_members_as_percent_of_their_mean_size": 2.9}}}]}